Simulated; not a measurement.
{"formula": "Zr3Ni7P4", "space_group": "C2/m", "property": "plasma frequency and Fermi velocity", "method": {"name": "r²SCAN", "program": "The DFT code and BoltzTraP2 26.3.1", "known_error": "In our tests on 28 metals, its plasma frequencies missed the measured ones by 13% in the median and were mostly too high, most of all in the magnets Fe and FeSn, at 1.7 and 2.6 times the measured."}, "notes": ["BoltzTraP2 interpolated the bands from 861 irreducible k-points. The sums over the Fermi surface are at 300 K, without spin–orbit coupling. The plasma frequency is Drude's, unscreened. All electrons are taken to have one mean free path λ, which isn't calculated. Correlations that make electrons heavier are left out."], "values": {"plasma_frequency_eV": 2.09, "rms_fermi_velocity_1e5_m_per_s": 2.15, "resistivity_times_mean_free_path_1e-16_ohm_m2": 26.6, "lowest_plasma_frequency_eV": 1.64, "highest_plasma_frequency_eV": 2.33, "resistivity_times_mean_free_path_along_best_axis_1e-16_ohm_m2": 21.7, "resistivity_times_mean_free_path_along_worst_axis_1e-16_ohm_m2": 39.6}, "structure": {"cell": {"a": 14, "b": 3.668, "c": 8.574, "beta": 125.61}, "sites": [["Zr", "2a", 0, 0, 0], ["Zr", "4i", 0.3201, 0, 0.3232], ["Ni", "2c", 0, 0, 0.5], ["Ni", "4i", 0.1664, 0, 0.4258], ["Ni", "4i", 0.3116, 0, 0.9786], ["Ni", "4i", 0.49, 0, 0.7094], ["P", "4i", 0.1095, 0, 0.8253], ["P", "4i", 0.3401, 0, 0.7384]], "relaxed_in": "r²SCAN", "starting_structure": "a guess, made by putting other elements into another crystal's structure, and relaxing or resizing it with learned potentials"}, "ground_state": {"method": "r²SCAN", "program": "dft", "energy_above_hull_meV_per_atom": 0, "magnetic_order": "none"}, "notes_on_the_results": {"notes": ["The plasma frequency is 2.33 eV at 12° from c, 2.23 along b and 1.64 at 12° from the normal to the bc plane, with a root mean square of 2.09. On their own k-mesh, these sums have 0.46 states per eV and atom at the Fermi level.", "The resistivity times λ is 21.7 × 10⁻¹⁶ Ω m² at 6° from c, 24.1 along b and 39.6 at 6° from the normal to the bc plane, with a harmonic mean of 26.6."]}, "run_times": {"this_property": ["r²SCAN single point with band energies, 5 runs (14 atoms, 288 k-points): from 10 s (bands at 119 k-points) to 27 s (bands at 861 k-points) on 16 vCPUs (AMD EPYC), summing to 91 s.", "BoltzTraP2, band interpolation and Boltzmann transport, 3 runs (14 atoms, 5 bands): from 3 s (313 irreducible k-points) to 5 s (861 irreducible k-points) on 4 vCPUs (Intel Xeon), summing to 13 s.", "Together these used 25 vCPU-minutes."]}}